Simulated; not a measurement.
{"formula": "ScZrPt2Sn2", "space_group": "R3m", "property": "orbital make-up of the electronic states", "method": {"name": "r²SCAN, with Löwdin's projections of the states", "program": "our DFT code", "known_error": "In our tests on 61 crystals, our DFT code and VASP agreed within 0.05 eV on a centre and 1 point on a share nine times in ten, but another choice of orbitals often changes a share by 10 to 60% of itself, and typically moves a centre by 0.1 eV, or by 0.3 for an early metal's d and 0.7 for a metal's p."}, "notes": ["Our DFT code projects the states on free atoms' orbitals, made orthogonal by Löwdin's method, and our own script averages over energy, so counts and shares are approximate.", "A shell's centre is the mean energy of the middle 80% of its filled states, over all its element's atoms, and its marks are the means around their 10% and 90% points. Its count includes its share of the bonds, so a formally empty shell has one too.", "Energies are from the Fermi level, and states are counted down to −12 eV, or −17 for Sc 3d, Zr 4d, Sn 5s and Sn 5p. A shell may have gaps between its marks, so its centre is a mean and needn't be a level. Weight in a distant band can pull a mark far out, and the centre too.", "Densities of states are of both spins, and are converged to about 5%, except beside narrow peaks and in dips. Those at the Fermi level are averaged over about 0.1 eV, so beside a steep edge they take in its tail.", "The rest of the states lies in shells that aren't named, such as most elements' outer s, or in no orbital, as between the atoms. Most metals' empty p shells aren't projected on, so their neighbours' counts and shares take in part of that weight.", "The d shell of Sc is wide enough to take in part of the neighbours' states, so its weight in the filled states and at the Fermi level can be too high.", "These states are calculated without spin–orbit coupling, which would split Pt 5d and Sn 5p."], "values": {"filled_shells": {"Sc 3d": {"electrons_per_atom": 1.7, "centre_eV": -1.91, "lower_mark_eV": -5.3, "upper_mark_eV": -0.2}, "Zr 4d": {"electrons_per_atom": 2.9, "centre_eV": -2.13, "lower_mark_eV": -5.4, "upper_mark_eV": -0.2}, "Pt 5d": {"electrons_per_atom": 8.9, "centre_eV": -3.55, "lower_mark_eV": -4.6, "upper_mark_eV": -2.3}, "Sn 5s": {"electrons_per_atom": 1.4, "centre_eV": -7.38, "lower_mark_eV": -8.8, "upper_mark_eV": -2.4}, "Sn 5p": {"electrons_per_atom": 3.1, "centre_eV": -2.46, "lower_mark_eV": -5.0, "upper_mark_eV": -0.3}}, "states_at_the_fermi_level_per_eV_per_atom": 0.53, "mean_states_per_eV_per_atom_in_ranges_from_the_fermi_level": {"−1.5 to 0 eV": 0.76, "−0.3 to 0 eV": 0.92, "0 to 0.3 eV": 0.38, "0 to 1.5 eV": 0.11}, "shares_at_the_fermi_level_percent": {"Sn 5p": 29, "Sc 3d": 27, "Zr 4d": 26, "Pt 5d": 10, "Sn 5s": 1, "the rest": 7}, "states_at_the_fermi_level_per_eV_per_atom_of_its_element": {"Sc 3d": 0.87, "Zr 4d": 0.83, "Pt 5d": 0.16, "Sn 5s": 0.012, "Sn 5p": 0.46}}, "structure": {"cell": {"a": 4.506, "c": 22.175}, "sites": [["Sc", "3a", 0, 0, 0], ["Zr", "3a", 0, 0, 0.4973], ["Pt", "3a", 0, 0, 0.1248], ["Pt", "3a", 0, 0, 0.6222], ["Sn", "3a", 0, 0, 0.2492], ["Sn", "3a", 0, 0, 0.7474]], "relaxed_in": "r²SCAN", "starting_structure": "a guess, made by putting other elements into another crystal's structure, and relaxing or resizing it with learned potentials"}, "ground_state": {"method": "r²SCAN", "program": "our DFT code", "energy_above_hull_meV_per_atom": 9, "magnetic_order": "none"}, "notes_on_the_results": {"notes": ["Within 1.5 eV of the Fermi level the density of states, per eV and atom and averaged over about 0.1 eV, is highest (1.45) at −0.55 eV. It stays above half of that from −0.68 to −0.08 eV. Unaveraged, it is under 0.002, as in a gap or a very light band, from about +0.59 to +1.44 eV."]}, "run_times": {"this_property": ["Our DFT code, r²SCAN single point with density of states (6 atoms, 9×9×9 k-mesh, 17×17×17 k-mesh for the density of states): 39 s on 16 vCPUs (AMD EPYC)."]}}